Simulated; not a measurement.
{"formula": "RbGaP4O12", "space_group": "C2/m", "property": "effective masses", "method": {"name": "r²SCAN without spin–orbit coupling or phonons, as the bare bands' conductivity masses, averaged over each edge's carriers at 300 K", "program": "The DFT code and BoltzTraP2 26.3.1", "known_error": "We have no test on bands as narrow as its holes', whose masses depend strongly on the functional, and whose real carriers often hop as small polarons, while in our tests the electrons' masses of 12 semiconductors were 8% off HSE06's."}, "notes": ["A carrier's mass is the harmonic mean over directions.", "The distance to the next band is the least at one k-point, among the states within 0.1 eV of the edge.", "A density-of-states mass gives the effective density of states at 300 K, and can lie under the conductivity mass where a band isn't parabolic.", "The remaining notes are on the crystal's structure and ground state.", "The gap in r²SCAN is typically 20 to 30% too narrow, by our tests."], "structure": {"cell": {"a": 16.925, "b": 12.461, "c": 5.151, "beta": 102.06}, "sites": [["Rb", "4i", 0.0961, 0, 0.7608], ["Ga", "4e", 0.25, 0.25, 0], ["P", "8j", 0.0787, 0.2288, 0.1591], ["P", "8j", 0.1936, 0.3808, 0.4678], ["O", "4g", 0, 0.2903, 0], ["O", "4i", 0.3354, 0, 0.6099], ["O", "8j", 0.0576, 0.1292, 0.281], ["O", "8j", 0.1109, 0.3191, 0.38], ["O", "8j", 0.1371, 0.2224, 0.9747], ["O", "8j", 0.2218, 0.3747, 0.7618], ["O", "8j", 0.2467, 0.1528, 0.6948]], "relaxed_in": "r²SCAN", "starting_structure": "a guess, made by putting other elements into another crystal's structure, and relaxing or resizing it with learned potentials"}, "values": {"electron_mass_mₑ": 0.6, "electron_masses_by_direction_mₑ": {"at 5° from c": 0.55, "along b": 0.63, "at 5° from the normal to the bc plane": 0.64}, "electron_density_of_states_mass_mₑ": 0.59, "effective_density_of_conduction_states_at_300_K_per_cm3": 1.2e+19, "conduction_bottom_at": "Γ", "distance_to_the_next_conduction_band_eV": 0.83, "hole_mass_mₑ": 11, "hole_masses_by_direction_mₑ": {"at 10° from c": 5.3, "at 10° from the normal to the bc plane": 17, "along b": 30}, "hole_density_of_states_mass_mₑ": 7.1, "effective_density_of_valence_states_at_300_K_per_cm3": 4.7e+20, "valence_top_at": "Γ", "distance_to_the_next_valence_band_eV": 0.0}, "ground_state": {"method": "r²SCAN", "program": "dft", "energy_above_hull_meV_per_atom": 0, "magnetic_order": "none"}, "run_times": {"this_property": ["r²SCAN single point with band energies, 5 runs (36 atoms, 24 k-points): from 31 s (bands at 37 k-points) to 69 s (bands at 320 k-points) on 16 vCPUs (Intel Xeon), summing to 4.5 min.", "BoltzTraP2, band interpolation and Boltzmann transport (36 atoms, 6 bands, 292 irreducible k-points): 4 s on 4 vCPUs (AMD EPYC).", "Together these used 73 vCPU-minutes."]}}